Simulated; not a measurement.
{"formula": "Na4TaN3", "space_group": "Ibca", "property": "orbital make-up of the electronic states", "method": {"name": "r²SCAN, with Löwdin's projections of the states", "program": "our DFT code", "known_error": "In our tests on 61 crystals, our DFT code and VASP agreed within 0.05 eV on a centre and 1 point on a share nine times in ten, but another choice of orbitals often changes a share by 10 to 60% of itself, and typically moves a centre by 0.1 eV, or by 0.3 for an early metal's d and 0.7 for a metal's p."}, "notes": ["Our DFT code projects the states on free atoms' orbitals, made orthogonal by Löwdin's method, and our own script averages over energy, so counts and shares are approximate.", "A shell's centre is the mean energy of the middle 80% of its filled states, over all its element's atoms, and its marks are the means around their 10% and 90% points. Its count includes its share of the bonds, so a formally empty shell has one too.", "What a shell has below the lowest energy that is counted, as in the 2s bands of N, O and F, is left out, so its count can be short.", "Energies are from the valence-band top, and states are counted down to −12 eV. A shell may have gaps between its marks, so its centre is a mean and needn't be a level. Weight in a distant band can pull a mark far out, and the centre too.", "The shares of the highest filled and the lowest empty state are means over any states that are degenerate with them. Those within 0.3 eV can differ, since a flatter band nearby can outweigh that state.", "These states are calculated without spin–orbit coupling, which would split Ta 5d.", "The remaining notes are on the crystal's structure and ground state.", "The gap in r²SCAN is typically 20 to 30% too narrow, by our tests."], "caution": "Some of these results are doubtful; see the notes after them.", "structure": {"cell": {"a": 5.573, "b": 10.954, "c": 15.357}, "sites": [["Na", "8c", 0.1396, 0, 0.25], ["Na", "8e", 0, 0.25, 0.2183], ["Na", "16f", 0.0242, 0.0527, 0.0806], ["Ta", "8e", 0, 0.25, 0.4219], ["N", "8d", 0.25, 0.3262, 0], ["N", "16f", 0.1356, 0.1278, 0.8465]], "relaxed_in": "r²SCAN", "starting_structure": "a guess, made by putting other elements into another crystal's structure, and relaxing or resizing it with learned potentials"}, "values": {"filled_shells": {"Ta 5d": {"electrons_per_atom": 2.9, "centre_eV": -2.42, "lower_mark_eV": -3.2, "upper_mark_eV": -1.3}, "N 2p": {"electrons_per_atom": 4.4, "centre_eV": -1.44, "lower_mark_eV": -3.1, "upper_mark_eV": -0.2}}, "shares_within_0.3_eV_of_the_valence_band_top_percent": {"N 2p": 93, "Ta 5d": 1, "the rest": 6}, "shares_within_0.3_eV_of_the_conduction_band_bottom_percent": {"N 2p": 5, "Ta 5d": 2, "the rest": 93}, "shares_of_the_highest_filled_state_percent": {"N 2p": 95, "Ta 5d": 1, "the rest": 5}, "shares_of_the_lowest_empty_state_percent": {"N 2p": 3, "Ta 5d": 1, "the rest": 96}}, "ground_state": {"method": "r²SCAN", "program": "our DFT code", "energy_above_hull_meV_per_atom": 0, "magnetic_order": "none"}, "notes_on_the_results": {"notes": ["The rest of the states lies in shells that aren't named, such as most elements' outer s, or in no orbital, as between the atoms. At the conduction-band bottom it is so large that the named shells are a poor description. Most metals' empty p shells aren't projected on, so their neighbours' counts and shares take in part of that weight."]}, "run_times": {"this_property": ["Our DFT code, r²SCAN single point with density of states (32 atoms, 5×5×5 k-mesh, 11×11×11 k-mesh for the density of states): 3.0 min on 16 vCPUs (Intel Xeon)."]}}